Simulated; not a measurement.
{"formula": "SrAlSi", "space_group": "P-6m2", "property": "Bader charges", "method": {"name": "r²SCAN, with Bader's analysis of the density", "program": "our DFT code", "known_error": "In our tests on over 100 crystals, our DFT code's and VASP's mean charges of an element differed by 0.01 e in the median, and by about 0.3 e at most, in perchlorates, where our DFT code's match a calculation with all the electrons."}, "notes": ["A Bader charge is not an oxidation state: in a salt it's usually smaller, and in an alloy it also counts how the atoms share the space.", "Our own script averages the atoms' charges, and gives any maximum of the density on a bond between two like atoms of a non-metal or metalloid to those atoms.", "Electrons between the atoms, as in an electride, count as an atom's unless the density has a maximum there.", "The remaining notes are on the crystal's structure and ground state.", "A crystal with this formula and space group has been made, but this one began from another, predicted structure, and needn't have the same arrangement of atoms."], "structure": {"cell": {"a": 4.253, "c": 23.871}, "sites": [["Sr", "1a", 0, 0, 0], ["Sr", "2g", 0, 0, 0.2001], ["Sr", "2g", 0, 0, 0.4002], ["Al", "1d", "1/3", "2/3", 0.5], ["Al", "2h", "1/3", "2/3", 0.3028], ["Al", "2i", "2/3", "1/3", 0.0973], ["Si", "1f", "2/3", "1/3", 0.5], ["Si", "2h", "1/3", "2/3", 0.1027], ["Si", "2i", "2/3", "1/3", 0.2975]], "relaxed_in": "r²SCAN", "starting_structure": "a guess, made by putting other elements into another crystal's structure, and relaxing or resizing it with learned potentials"}, "values": {"mean_charges_e": {"Sr": 1.33, "Al": 1.14, "Si": -2.47}, "mean_basin_volumes_Å3": {"Sr": 20.4, "Al": 15.3, "Si": 39.0}}, "ground_state": {"method": "r²SCAN", "program": "our DFT code", "energy_above_hull_meV_per_atom": 0, "magnetic_order": "none"}, "run_times": {"this_property": ["Our DFT code, r²SCAN single point with Bader charges (15 atoms, 432 k-points): 14 s on 16 vCPUs (Intel Xeon)."]}}